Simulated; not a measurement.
{"series": "Wet etching by F⁻, with 3 further water molecules: M(OH)₂(H₂O)–OM(OH)₂(H₂O)", "what_changes": "the element M", "about": "These values are gathered from the members' own records, and the series may have further members that aren't given here. A pair of members is compared in the methods that have both. The methods disagree on it if two put it in opposite orders, each by more than any stated margin, and it's otherwise too close to tell if one is within that margin. Signs are counted likewise. A percentage is null where the mean size is within the margin. Agreement between methods doesn't show that they're right.", "quantities": [{"quantity": "the free-energy barrier at 25 °C, in kJ/mol, as the largest rise from the separate reactants, their complex or an intermediate", "methods_and_checks": ["Each cluster is a free molecule, whose name gives the bond that breaks after a dash, or as atoms 1 and 2 of its SMILES, and one step's rate isn't a film's etch rate. The functionals' values are def2-TZVPD single points by PySCF 2.15.1, in SMD water unless another continuum is named, on B3LYP-D4's structures, which a learned potential proposed, and with B3LYP-D4's vibrations. Any CCSD(T) is Psi4 1.11's DLPNO, with MP2's correction to the basis limit and ωB97M-V's solvation. The separate reactants are the cluster alone, and the etchant with its waters, each at 1 mol/L but for water, which is pure. Every method's barrier is along the path whose top is the lowest found by ωB97M-V, though it may start from a minimum beside that path, and every method's highest free energy is on that same path, which needn't be the lowest by the other methods. These calculations missed their check against measurements. ωB97M-V's barriers are 13 kJ/mol (17%) off on average for molecules in water, and order 49 of 53 clearly different pairs rightly, but its differences are about as far off as the measured ones are large. Against films' etch rates it's 27 kJ/mol (30%) off for Si, Ge and their compounds, and 44 (54%) too low for metals' oxides. It orders only 24 of 35 clear pairs of films rightly, and wrongly makes nitride faster than silica in dilute HF, and Ge slower than Si in H₂O₂.", "A metal starts with at most four neighbours here, fewer than it has in many solids, and so may react far more easily than its film. Its levels include its uptake of water, which is taken to be fast, so they aren't like for like with a nonmetal's. It can take up only the case's own few waters, which it shares with any second metal, so it may still have too few."], "members": [{"member": "Ga(OH)₂(H₂O)–OGa(OH)₂(H₂O)", "note": "Binding first. The cluster's form has OH(Ga) and OH(Ga)(Ga) in place of the named form's O(Ga)(Ga) and OH₂(Ga), since none was found that is clearly lower by ωB97M-V.", "ωB97M-V": 24.6, "PBE0-D3(BJ)": 31.8, "r²SCAN-D4": 22.1, "LC-ωPBE-D3(BJ)": 32.6, "ωB97M-V in C-PCM": 21.6}, {"member": "In(OH)₂(H₂O)–OIn(OH)₂(H₂O)", "note": "Binding first. The cluster's form has OH(In) and OH(In)(In) in place of the named form's O(In)(In) and OH₂(In), since none was found that is clearly lower by ωB97M-V.", "ωB97M-V": 38.3, "PBE0-D3(BJ)": 31.9, "r²SCAN-D4": 35.1, "LC-ωPBE-D3(BJ)": 35.8, "ωB97M-V in C-PCM": 38.3}, {"member": "Sc(OH)₂(H₂O)–OSc(OH)₂(H₂O)", "note": "Binding first. The cluster's form has OH(Sc) and OH(Sc)(Sc) in place of the named form's O(Sc)(Sc) and OH₂(Sc), since none was found that is clearly lower by ωB97M-V.", "ωB97M-V": 31.2, "PBE0-D3(BJ)": 32.3, "r²SCAN-D4": 26.4, "LC-ωPBE-D3(BJ)": 30.0, "ωB97M-V in C-PCM": 31.9}, {"member": "Y(OH)₂(H₂O)–OY(OH)₂(H₂O)", "note": "Binding first. The cluster's form has OH(Y) and OH(Y)(Y) in place of the named form's O(Y)(Y) and OH₂(Y), since none was found that is clearly lower by ωB97M-V. Its record lists a doubt.", "ωB97M-V": 29.2, "PBE0-D3(BJ)": 28.9, "r²SCAN-D4": 29.4, "LC-ωPBE-D3(BJ)": 27.9, "ωB97M-V in C-PCM": 30.6}], "agreement": {"margin": 4.0, "all methods": {"on_each_member's_sign": {"agree": 4, "disagree": 0}, "on_each_pair's_order": {"agree": 0, "disagree": 1, "too_close_to_tell": 5}}, "PBE0-D3(BJ) against ωB97M-V": {"on_each_member's_sign": {"agree": 4, "disagree": 0}, "on_each_pair's_order": {"agree": 0, "disagree": 0, "too_close_to_tell": 6}, "mean_difference": 0.4, "mean_absolute_difference_as_percent_of_the_mean_size": 12.2, "mean_absolute_difference_in_changes_between_members_as_percent_of_their_mean_size": 97.9}, "r²SCAN-D4 against ωB97M-V": {"on_each_member's_sign": {"agree": 4, "disagree": 0}, "on_each_pair's_order": {"agree": 5, "disagree": 0, "too_close_to_tell": 1}, "mean_difference": -2.57, "mean_absolute_difference_as_percent_of_the_mean_size": 8.7, "mean_absolute_difference_in_changes_between_members_as_percent_of_their_mean_size": 36.4}, "LC-ωPBE-D3(BJ) against ωB97M-V": {"on_each_member's_sign": {"agree": 4, "disagree": 0}, "on_each_pair's_order": {"agree": 2, "disagree": 1, "too_close_to_tell": 3}, "mean_difference": 0.75, "mean_absolute_difference_as_percent_of_the_mean_size": 10.5, "mean_absolute_difference_in_changes_between_members_as_percent_of_their_mean_size": 73.3}, "ωB97M-V in C-PCM against ωB97M-V": {"on_each_member's_sign": {"agree": 4, "disagree": 0}, "on_each_pair's_order": {"agree": 5, "disagree": 0, "too_close_to_tell": 1}, "mean_difference": -0.225, "mean_absolute_difference_as_percent_of_the_mean_size": 4.1, "mean_absolute_difference_in_changes_between_members_as_percent_of_their_mean_size": 32.3}}}, {"quantity": "the path's highest free energy above the separate reactants at 25 °C, in kJ/mol", "methods_and_checks": ["Each cluster is a free molecule, whose name gives the bond that breaks after a dash, or as atoms 1 and 2 of its SMILES, and one step's rate isn't a film's etch rate. The functionals' values are def2-TZVPD single points by PySCF 2.15.1, in SMD water unless another continuum is named, on B3LYP-D4's structures, which a learned potential proposed, and with B3LYP-D4's vibrations. Any CCSD(T) is Psi4 1.11's DLPNO, with MP2's correction to the basis limit and ωB97M-V's solvation. The separate reactants are the cluster alone, and the etchant with its waters, each at 1 mol/L but for water, which is pure. Every method's barrier is along the path whose top is the lowest found by ωB97M-V, though it may start from a minimum beside that path, and every method's highest free energy is on that same path, which needn't be the lowest by the other methods. These calculations missed their check against measurements. ωB97M-V's barriers are 13 kJ/mol (17%) off on average for molecules in water, and order 49 of 53 clearly different pairs rightly, but its differences are about as far off as the measured ones are large. Against films' etch rates it's 27 kJ/mol (30%) off for Si, Ge and their compounds, and 44 (54%) too low for metals' oxides. It orders only 24 of 35 clear pairs of films rightly, and wrongly makes nitride faster than silica in dilute HF, and Ge slower than Si in H₂O₂.", "A metal starts with at most four neighbours here, fewer than it has in many solids, and so may react far more easily than its film. Its levels include its uptake of water, which is taken to be fast, so they aren't like for like with a nonmetal's. It can take up only the case's own few waters, which it shares with any second metal, so it may still have too few."], "members": [{"member": "Ga(OH)₂(H₂O)–OGa(OH)₂(H₂O)", "ωB97M-V": 19.6, "PBE0-D3(BJ)": 25.9, "r²SCAN-D4": 6.0, "LC-ωPBE-D3(BJ)": 32.6, "ωB97M-V in C-PCM": -1.2}, {"member": "In(OH)₂(H₂O)–OIn(OH)₂(H₂O)", "ωB97M-V": -7.8, "PBE0-D3(BJ)": 2.8, "r²SCAN-D4": -22.8, "LC-ωPBE-D3(BJ)": 3.8, "ωB97M-V in C-PCM": -42.1}, {"member": "Sc(OH)₂(H₂O)–OSc(OH)₂(H₂O)", "ωB97M-V": -32.9, "PBE0-D3(BJ)": -6.6, "r²SCAN-D4": -33.4, "LC-ωPBE-D3(BJ)": -14.6, "ωB97M-V in C-PCM": -55.5}, {"member": "Y(OH)₂(H₂O)–OY(OH)₂(H₂O)", "ωB97M-V": -31.0, "PBE0-D3(BJ)": -12.0, "r²SCAN-D4": -34.0, "LC-ωPBE-D3(BJ)": -18.1, "ωB97M-V in C-PCM": -86.4}], "agreement": {"margin": 4.0, "all methods": {"on_each_member's_sign": {"agree": 2, "disagree": 0, "too_close_to_tell": 2}, "on_each_pair's_order": {"agree": 5, "disagree": 0, "too_close_to_tell": 1}}, "PBE0-D3(BJ) against ωB97M-V": {"on_each_member's_sign": {"agree": 3, "disagree": 0, "too_close_to_tell": 1}, "on_each_pair's_order": {"agree": 5, "disagree": 0, "too_close_to_tell": 1}, "mean_difference": 15.5, "mean_absolute_difference_as_percent_of_the_mean_size": 68.1, "mean_absolute_difference_in_changes_between_members_as_percent_of_their_mean_size": 37.9}, "r²SCAN-D4 against ωB97M-V": {"on_each_member's_sign": {"agree": 4, "disagree": 0}, "on_each_pair's_order": {"agree": 5, "disagree": 0, "too_close_to_tell": 1}, "mean_difference": -8.03, "mean_absolute_difference_as_percent_of_the_mean_size": 35.2, "mean_absolute_difference_in_changes_between_members_as_percent_of_their_mean_size": 29.9}, "LC-ωPBE-D3(BJ) against ωB97M-V": {"on_each_member's_sign": {"agree": 3, "disagree": 0, "too_close_to_tell": 1}, "on_each_pair's_order": {"agree": 5, "disagree": 0, "too_close_to_tell": 1}, "mean_difference": 13.9, "mean_absolute_difference_as_percent_of_the_mean_size": 61.1, "mean_absolute_difference_in_changes_between_members_as_percent_of_their_mean_size": 11.2}, "ωB97M-V in C-PCM against ωB97M-V": {"on_each_member's_sign": {"agree": 3, "disagree": 0, "too_close_to_tell": 1}, "on_each_pair's_order": {"agree": 5, "disagree": 0, "too_close_to_tell": 1}, "mean_difference": -33.3, "mean_absolute_difference_as_percent_of_the_mean_size": 145.8, "mean_absolute_difference_in_changes_between_members_as_percent_of_their_mean_size": 63.9}}}]}